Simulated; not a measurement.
{"formula": "Sc6GeTe2", "space_group": "Pnma", "property": "magnetic ground state among collinear orders", "method": {"name": "r²SCAN", "program": "dft", "known_error": "On metals with no moment on V to Ni or in an f shell in our tests, it told rightly whether a magnet has a net moment or is an antiferromagnet in 4 of 7, gave moments to 7 of 18 that have no magnetic order, and made weak magnets' moments several times too large. Its competing phases and elements may have used any of our builds. Put on one zero, their energies agreed within 0.13 meV per atom in nine of ten, but about one magnetic run in fifty ended in another state."}, "notes": ["The moments are spins alone, and a site's is that within a sphere whose radius is about 0.4 of its atom's shortest bond.", "A label such as Sc1 counts that element's sites, in the structure's order.", "The values with spin–orbit coupling rest on a further run, with no atom moved and the spins started along c. All the others leave it out."], "caution": "Some of these results are doubtful; see the notes after them.", "values": {"magnetic_order": "antiferromagnetic", "kind_of_order_is_decided_in_this_method": false, "net_moment_μB_per_formula_unit": 0.0, "site_moments_μB": {"Sc1": [0.03, -0.03], "Sc2": [0.03, -0.03], "Sc3": [0.05, -0.05], "Sc4": [0.06, -0.06, 0.0], "Sc6": [0.18, -0.18]}, "with_spin_orbit": {"sizes_of_spin_moments_μB": {"Sc": {"from": 0.0, "to": 0.19}}}, "without_it_on_the_same_k_points": {"sizes_of_spin_moments_μB": {"Sc": {"from": 0.0, "to": 0.19}}}, "list_of_orders": [{"order": "the ground state's order (spins opposed in all of the Sc6–Sc6 pairs at 8.36 Å and half at 10.18 Å)", "energy_meV_per_magnetic_atom": -1.2}, {"order": "spins opposed in none of the Sc6–Sc6 pairs at 8.36 Å and all at 10.18 Å", "energy_meV_per_magnetic_atom": -0.9}, {"order": "spins opposed in none of the Sc6–Sc6 pairs at 8.36 Å and half at 10.18 Å", "energy_meV_per_magnetic_atom": -0.5}, {"order": "parallel spins", "energy_meV_per_magnetic_atom": 0}]}, "structure": {"cell": {"a": 19.594, "b": 3.975, "c": 10.627}, "sites": [["Sc", "4c", 0.0052, 0.25, 0.1075], ["Sc", "4c", 0.107, 0.25, 0.8309], ["Sc", "4c", 0.1546, 0.25, 0.5399], ["Sc", "4c", 0.2737, 0.25, 0.2517], ["Sc", "4c", 0.3626, 0.25, 0.5697], ["Sc", "4c", 0.4769, 0.25, 0.8798], ["Ge", "4c", 0.4234, 0.25, 0.1464], ["Te", "4c", 0.1236, 0.25, 0.2761], ["Te", "4c", 0.2375, 0.25, 0.9679]], "relaxed_in": "r²SCAN", "starting_structure": "a guess, made by putting other elements into another crystal's structure, and relaxing or resizing it with learned potentials"}, "ground_state": {"method": "r²SCAN", "program": "dft", "energy_above_hull_meV_per_atom": 0}, "notes_on_the_results": {"notes": ["By their coarse meshes of k-points, the list's energies can be several meV off.", "The magnetic order is undecided, since the lowest states are too close to rank with confidence. One of them has a net moment of 0.4 μB per formula unit, and the values are for another. Spins are parallel out to 7.95 Å, and opposed in all of the Sc6–Sc6 pairs at 8.36 Å and in all at 10.08 Å. The spins form (101) layers 2.2 to 7.1 Å apart, two up and two down. DFT often gives a metal weak moments that the real one lacks, so this one's may not be real.", "This is the lowest state found from 13 collinear starts. The list's distances and energies, per magnetic atom, are from rougher runs with fewer k-points, on the structure relaxed from parallel spins. With the full k-points, and relaxed only where that promised a gain, this state lies 1.8 meV per magnetic atom below parallel spins. Relaxing this order promised next to no gain, so its structure is the one to which the parallel start relaxed. The list leaves out the state without moments, which lies at +5.2. The atoms that count as magnetic here are 1/6 of the Sc."]}}